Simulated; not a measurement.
{"material": "Pm-3m NbIr₃(100) on I4₁/amd NbBO₄(110)", "family": "metals on semiconductors and insulators", "design": {"substrate": "NbBO4", "film": "NbIr3", "fit": 1}, "method": "One abrupt interface between two stoichiometric slabs in vacuum, at 0 K, with the film strained to the substrate. Indices are on the axes of each space group's standard setting. Each crystal was relaxed beforehand in r²SCAN+rVV10 in VASP. The learned potential PET-MAD ranked its faces and endings, and with D3 chose the arrangement, and but for magnetic metals and some other magnets set the film's thinning and inner displacements and each slab's far face, which DFT holds as they are. r²SCAN+rVV10 in our DFT code (PAW, 480 eV, dipole correction) relaxed up to 6 Å on each side of the interface, and the same atoms of each slab alone, for up to three pairs of endings. The values are those of the pair with the highest work of separation less the cost of its two cuts, which is the potential's less what the bare slabs gain in DFT. Band edges are those of the unstrained bulk crystals in HSE06, plus any spin–orbit shift from r²SCAN in VASP, lined up by the atoms' potentials in each slab's middle, and followed to the interface along any field there.", "check_against_measurements": {"summary": "The barriers were compared with published measurements on 249 pairs, whatever face was measured and with a pair's two barriers related by its measured gap, and were 0.45 eV off for electrons and 0.53 for holes (root mean square), with the largest misses on wide gaps. Their differences between two substrates under one metal beat predicting none, though for electrons only narrowly without the gaps of over 5 eV, but those between two metals on one substrate didn't: they were 0.44 eV off against 0.38, though 70% of those measured at 0.2 eV or more had the right sign. The works were compared with those of 62 pairs, mostly from liquid drops on ceramics or glass and then raised by 28% (the median by which the solid metals' calculated surface energies exceed their liquids' measured surface tensions), and were 0.76 J/m² too high on average, most of all on nitrides, SiC and diamond, and their differences were worse than predicting none (1.04 against 0.54 J/m²). The dipole is unchecked. Where two metals' barriers were calculated to differ by 0.65 eV or more, the measured difference was typically a third of that, so a ranking of metals is the calculation's, and may not hold in real contacts. The 25 electron barriers that were calculated at 0.6 eV or less, with 1.5 eV or more for holes, were 0.5 eV too low on average. About a fifth of the library was added after this comparison: most of its magnets, ordered alloys and semimetals, every crystal of over 24 atoms, and those with Pr, Nd or a noble gas. Eleven electron barriers with those metals, seven of them Cr's, were then 0.77 eV off, or 0.43 without Cr on BN, which was 2.2 eV too low. Three more were stopped unfinished.", "properties": {"electron barrier": {"bar": "missed, with an error in a change of substrate of 0.63 eV, against a bar of 0.40 and 1.31 for predicting no change", "least_change_taken_as_resolved": "0.65 eV"}, "hole barrier": {"bar": "missed, with an error in a change of substrate of 0.80 eV, against a bar of 0.40 and 1.71 for predicting no change", "least_change_taken_as_resolved": "0.8 eV"}}, "failed": {"a barrier's change between two metals on one substrate": "an error of 0.44 eV, against a bar of 0.40 and 0.38 for predicting no change", "work of separation": "an error in a change of 1.04 J/m², against a bar of 0.45 and 0.54 for predicting no change"}}, "known_limit": "Against measurements of liquid metals on crystals with a gap, this method's works of separation did worse than predicting no change. They are those of ideal, clean faces, and can be many times the measured ones, above all on diamond, SiC and nitrides.", "warnings": ["Nothing tests how far the two crystals would react in time, or whether this interface could be grown. Other faces, endings or oxygen contents can give very different values."], "substrate": {"formula": "NbBO4", "space_group": "I4_1/amd", "lattice_lengths_A": [6.216, 6.216, 5.482], "face": "(110)", "cells_in_the_ending": 1, "outer_planes_before_relaxing": "O₂, NbB at 0.8 Å, O₂ at 1.6 Å, O₂ at 2.2 Å", "on_the_relaxed_bare_face": "each element's outermost atom lies at a depth of 0.0 Å for O, 0.7 Å for B and 1.0 Å for Nb", "hse06_gap_eV": 4.3, "r2scan_rvv10_gap_without_spin_orbit_coupling_eV": 3.18, "spin_orbit_coupling_included": true, "bare_ionisation_energy_eV": 9.18, "bare_electron_affinity_eV": 4.88}, "film": {"formula": "NbIr3", "space_group": "Pm-3m", "lattice_lengths_A": [3.888, 3.888, 3.888], "face": "(100)", "cells_in_the_ending": 1, "outer_planes_before_relaxing": "NbIr, Ir₂ at 1.9 Å", "on_the_relaxed_bare_face": "each element's outermost atom lies at a depth of 0.0 Å for Nb and 0.1 Å for Ir", "note": "The lattice lengths are the unstrained crystal's, and the bare levels the strained film's.", "bare_work_function_eV": 5.08}, "fit": "5 cells of NbIr₃(100) on 3 of NbBO₄(110), with [011] along [001], in 72.3 Å² and 204 atoms; the film is strained by −0.3% and −4.1% in the plane and +1.7% along its normal", "values": {"electron_barrier_eV": 0.54, "hole_barrier_eV": 3.76, "work_of_separation_J_per_m2": 2.36, "shortest_distance_across_A": 2.0, "interface_dipole_eV": -0.34}, "standard_errors": {}, "definitions": {"electron_barrier_eV": "The substrate's conduction edge less the Fermi level.", "hole_barrier_eV": "The Fermi level less the substrate's valence edge.", "work_of_separation_J_per_m2": "The energy to part the interface into two relaxed slabs, with the film still strained.", "shortest_distance_across_A": "The shortest distance between an atom of the substrate and one of the film.", "interface_dipole_eV": "How far joining raises the film's levels against the substrate's, from where a common vacuum level puts them."}, "search": ["the learned potential PET-MAD, with D3's dispersion, relaxed 32 placings of 2 pairs of endings, and has a work of separation of 2.30 J/m² for this one", "NbBO₄ ends, before relaxing and in one cell of its face, in O₂, NbB at 0.8 Å, O₂ at 1.6 Å, O₂ at 2.2 Å", "NbIr₃ ends, before relaxing and in one cell of its face, in NbIr, Ir₂ at 1.9 Å"], "other_endings": ["in the same DFT with NbIr₃ ending in Ir₂, NbIr at 1.9 Å, which ranks 0.77 J/m² behind: electron barrier 0.59 eV, hole barrier 3.71 eV, dipole −0.45 eV and work of separation 1.61 J/m², with a bare work function of 5.02 eV for NbIr₃ and Ir–O nearest across (its joined cell's furthest atom, of Ir, moved 0.14 Å)"], "bonding": "shortest distance across 2.00 Å (Nb–O, the film's atom first); contacts within 1.17 times their covalent radii and 0.7 Å of both atoms' shortest: Nb–O 6.9 per nm² at 2.00–2.23 Å, Ir–O 5.5 per nm² at 2.07–2.21 Å, Ir–Nb 2.8 per nm² at 2.83–2.85 Å, Nb–Nb 1.4 per nm² at 3.42 Å", "structure": {"cell_A": [[2.901, 4.652, 0.0], [-12.64, 4.652, 0.0], [0.0, 0.0, 43.2]], "symbols": "O O Nb B O O O O Nb B O O O O Nb B O O O O Nb B O O O O Nb B O O O O Nb B O O O O Nb B O O O O Nb B O O O O Nb B O O O O Nb B O O O O Nb B O O O O Nb B O O O O Nb B O O O O Nb B O O O O Nb B O O O O Nb B O O O O Nb B O O O O Nb B O O O O Nb B O O O O Nb B O O O O Nb B O O O O Nb B O O O O Nb B O O O O Nb B O O Ir Ir Nb Ir Ir Ir Nb Ir Ir Ir Nb Ir Ir Ir Nb Ir Ir Ir Nb Ir Ir Ir Nb Ir Ir Ir Nb Ir Ir Ir Nb Ir Ir Ir Nb Ir Ir Ir Nb Ir Ir Ir Nb Ir Ir Ir Nb Ir Ir Ir Nb Ir Ir Ir Nb Ir Ir Ir Nb Ir", "substrate_atoms": 144, "positions_from_the_learned_potential_A": [[-3.56, 5.7, 7.27], [-8.44, 8.26, 7.26], [-10.05, 4.65, 8.24], [-3.42, 6.98, 8.02], [-4.66, 6.71, 8.88], [-7.37, 7.25, 8.89], [-6.27, 5.02, 9.6], [-8.65, 4.28, 9.6], [-6.01, 6.98, 10.35], [-7.46, 4.65, 10.39], [-7.61, 5.87, 11.16], [-7.3, 3.43, 11.16], [-6.99, 8.08, 11.77], [-5.03, 5.88, 11.77], [-6.32, 2.33, 12.56], [-10.05, 4.65, 12.56], [-11.22, 4.25, 13.34], [-3.7, 5.05, 13.34], [-4.84, 7.38, 13.97], [-7.18, 6.58, 13.97], [-7.46, 4.65, 14.75], [-6.01, 6.98, 14.75], [-9.07, 3.55, 15.54], [-5.85, 5.75, 15.54], [-3.26, 5.75, 16.17], [-8.76, 8.21, 16.17], [-10.05, 4.65, 16.95], [-6.32, 2.33, 16.95], [-4.59, 6.58, 17.74], [-7.43, 7.38, 17.74], [-6.29, 5.05, 18.36], [-8.63, 4.25, 18.36], [-6.01, 6.98, 19.15], [-7.46, 4.65, 19.15], [-7.62, 5.87, 19.93], [-7.3, 3.43, 19.94], [-6.97, 8.07, 20.56], [-5.05, 5.87, 20.57], [-3.44, 6.98, 21.31], [-10.02, 4.65, 21.32], [-11.2, 4.27, 22.09], [-3.74, 5.05, 22.14], [-4.84, 7.31, 22.78], [-7.21, 6.55, 22.75], [-7.5, 4.61, 23.54], [-6.06, 6.98, 23.5], [-9.15, 3.57, 24.23], [-5.99, 5.77, 24.42], [-8.74, 5.7, 7.27], [-0.98, 3.6, 7.26], [0.31, 4.65, 8.24], [-8.6, 6.98, 8.02], [-9.84, 6.71, 8.88], [0.09, 2.6, 8.89], [-11.45, 5.02, 9.6], [1.71, 4.28, 9.6], [1.45, 2.33, 10.35], [-0.0, 0.0, 10.39], [-0.15, 1.22, 11.16], [-9.58, 8.08, 11.16], [0.47, 3.43, 11.77], [-10.21, 5.88, 11.77], [-8.6, 6.98, 12.56], [0.31, 4.65, 12.56], [-0.86, 4.25, 13.34], [-8.88, 5.05, 13.34], [-10.02, 7.38, 13.97], [0.28, 1.93, 13.97], [2.9, 4.65, 14.75], [1.45, 2.33, 14.75], [1.29, 3.55, 15.54], [-11.03, 5.75, 15.54], [-8.44, 5.75, 16.17], [-1.3, 3.55, 16.17], [0.31, 4.65, 16.95], [-8.6, 6.98, 16.95], [-9.77, 6.58, 17.74], [0.03, 2.72, 17.74], [-11.47, 5.05, 18.36], [1.73, 4.25, 18.36], [1.45, 2.33, 19.15], [2.9, 4.65, 19.15], [-0.15, 1.22, 19.98], [-9.57, 8.08, 19.93], [0.51, 3.42, 20.66], [-10.19, 5.87, 20.54], [-8.6, 6.97, 21.3], [0.34, 4.66, 21.43], [-0.87, 4.26, 22.18], [-8.87, 5.04, 22.1], [-10.01, 7.41, 22.69], [0.25, 2.03, 23.01], [-12.48, 4.67, 23.54], [-11.06, 6.95, 23.56], [1.68, 3.44, 24.55], [-10.74, 5.69, 24.2], [-1.28, 1.04, 7.27], [-6.16, 3.6, 7.26], [-4.87, 4.65, 8.24], [-1.14, 2.32, 8.02], [-2.38, 2.06, 8.88], [-5.09, 2.6, 8.89], [-1.09, 5.02, 9.6], [-3.47, 4.28, 9.6], [-3.73, 2.33, 10.35], [-2.28, 4.65, 10.39], [-2.43, 5.87, 11.16], [-2.12, 3.43, 11.16], [-4.71, 3.43, 11.77], [-2.75, 1.23, 11.77], [-1.14, 2.33, 12.56], [-4.87, 4.65, 12.56], [-6.04, 4.25, 13.34], [1.48, 5.05, 13.34], [-2.56, 2.72, 13.97], [-4.9, 1.93, 13.97], [-2.28, 4.65, 14.75], [-3.73, 2.33, 14.75], [-3.89, 3.55, 15.54], [-0.67, 5.75, 15.54], [-0.98, 1.1, 16.17], [-6.48, 3.55, 16.17], [-4.87, 4.65, 16.95], [-1.14, 2.33, 16.95], [-2.31, 1.93, 17.74], [-5.15, 2.72, 17.74], [-1.11, 5.05, 18.36], [-3.45, 4.25, 18.36], [-3.73, 2.33, 19.15], [-2.28, 4.65, 19.15], [-2.44, 5.87, 19.94], [-2.11, 3.42, 19.95], [-4.73, 3.43, 20.56], [-2.73, 1.22, 20.62], [-1.14, 2.33, 21.38], [-4.9, 4.65, 21.35], [-6.05, 4.24, 22.16], [1.48, 5.1, 22.26], [-2.58, 2.75, 22.82], [-4.96, 1.98, 22.74], [-2.35, 4.68, 23.52], [-3.81, 2.36, 23.51], [-3.97, 3.61, 24.37], [-0.79, 5.79, 24.31], [-6.99, 4.28, 35.94], [-9.22, 5.68, 35.94], [-8.83, 3.82, 34.11], [-7.38, 6.14, 34.06], [-6.99, 4.28, 32.07], [-9.23, 5.68, 32.07], [-8.82, 3.82, 30.12], [-7.38, 6.15, 30.08], [-6.96, 4.28, 28.13], [-9.24, 5.65, 28.08], [-8.87, 3.74, 26.2], [-7.48, 6.02, 26.14], [1.18, 2.42, 35.94], [-1.06, 3.82, 35.94], [-0.67, 1.96, 34.11], [0.78, 4.28, 34.06], [1.17, 2.42, 32.07], [-1.06, 3.81, 32.07], [-0.66, 1.96, 30.16], [0.78, 4.28, 30.12], [1.16, 2.39, 28.13], [-1.05, 3.84, 28.15], [-0.7, 1.98, 26.23], [0.78, 4.27, 26.28], [-7.77, 8.0, 35.94], [2.63, 4.75, 35.94], [-9.62, 7.54, 34.11], [-11.07, 5.21, 34.06], [-7.78, 8.0, 32.07], [2.62, 4.75, 32.07], [-9.62, 7.53, 30.16], [-11.06, 5.2, 30.09], [-7.8, 7.99, 28.11], [2.62, 4.71, 28.15], [-9.62, 7.45, 26.16], [-11.25, 5.13, 26.13], [-3.3, 5.21, 35.94], [-5.54, 6.61, 35.94], [-5.14, 4.75, 34.11], [-3.7, 7.07, 34.06], [-3.3, 5.21, 32.07], [-5.54, 6.61, 32.07], [-5.15, 4.75, 30.15], [-3.7, 7.07, 30.09], [-3.32, 5.23, 28.13], [-5.55, 6.58, 28.07], [-5.06, 4.73, 26.0], [-6.55, 2.49, 26.17], [-2.51, 1.49, 35.94], [-4.75, 2.89, 35.94], [-1.46, 5.68, 34.11], [-2.91, 3.35, 34.06], [-2.51, 1.49, 32.07], [-4.75, 2.88, 32.07], [-1.47, 5.68, 30.15], [-2.91, 3.35, 30.11], [-2.48, 1.51, 28.13], [-4.72, 2.91, 28.13], [-1.41, 5.78, 26.23], [-2.77, 3.48, 26.16]], "relaxed_positions_A": [[-3.56, 5.7, 7.27], [-8.44, 8.26, 7.26], [-10.05, 4.65, 8.24], [-3.42, 6.98, 8.02], [-4.66, 6.71, 8.88], [-7.37, 7.25, 8.89], [-6.27, 5.02, 9.6], [-8.65, 4.28, 9.6], [-6.01, 6.98, 10.35], [-7.46, 4.65, 10.39], [-7.61, 5.87, 11.16], [-7.3, 3.43, 11.16], [-6.99, 8.08, 11.77], [-5.03, 5.88, 11.77], [-6.32, 2.33, 12.56], [-10.05, 4.65, 12.56], [-11.22, 4.25, 13.34], [-3.7, 5.05, 13.34], [-4.84, 7.38, 13.97], [-7.18, 6.58, 13.97], [-7.46, 4.65, 14.75], [-6.01, 6.98, 14.75], [-9.07, 3.55, 15.54], [-5.85, 5.75, 15.54], [-3.26, 5.75, 16.17], [-8.76, 8.21, 16.17], [-10.05, 4.65, 16.95], [-6.32, 2.33, 16.95], [-4.59, 6.58, 17.74], [-7.43, 7.38, 17.74], [-6.29, 5.05, 18.36], [-8.63, 4.25, 18.36], [-6.01, 6.98, 19.15], [-7.46, 4.65, 19.15], [-7.62, 5.88, 19.92], [-7.3, 3.43, 19.93], [-6.97, 8.07, 20.54], [-5.06, 5.88, 20.56], [-3.44, 6.98, 21.34], [-10.02, 4.66, 21.31], [-11.2, 4.27, 22.07], [-3.74, 5.06, 22.14], [-4.83, 7.32, 22.79], [-7.2, 6.58, 22.74], [-7.51, 4.65, 23.54], [-6.04, 6.98, 23.5], [-9.12, 3.56, 24.25], [-5.99, 5.76, 24.43], [-8.74, 5.7, 7.27], [-0.98, 3.6, 7.26], [0.31, 4.65, 8.24], [-8.6, 6.98, 8.02], [-9.84, 6.71, 8.88], [0.09, 2.6, 8.89], [-11.45, 5.02, 9.6], [1.71, 4.28, 9.6], [1.45, 2.33, 10.35], [-0.0, 0.0, 10.39], [-0.15, 1.22, 11.16], [-9.58, 8.08, 11.16], [0.47, 3.43, 11.77], [-10.21, 5.88, 11.77], [-8.6, 6.98, 12.56], [0.31, 4.65, 12.56], [-0.86, 4.25, 13.34], [-8.88, 5.05, 13.34], [-10.02, 7.38, 13.97], [0.28, 1.93, 13.97], [2.9, 4.65, 14.75], [1.45, 2.33, 14.75], [1.29, 3.55, 15.54], [-11.03, 5.75, 15.54], [-8.44, 5.75, 16.17], [-1.3, 3.55, 16.17], [0.31, 4.65, 16.95], [-8.6, 6.98, 16.95], [-9.77, 6.58, 17.74], [0.03, 2.72, 17.74], [-11.47, 5.05, 18.36], [1.73, 4.25, 18.36], [1.45, 2.33, 19.15], [2.9, 4.65, 19.15], [-0.15, 1.22, 19.97], [-9.57, 8.07, 19.91], [0.5, 3.41, 20.65], [-10.19, 5.88, 20.52], [-8.59, 6.98, 21.3], [0.33, 4.66, 21.42], [-0.87, 4.25, 22.18], [-8.87, 5.05, 22.09], [-10.0, 7.42, 22.68], [0.25, 2.02, 23.01], [-12.47, 4.66, 23.55], [-11.04, 6.93, 23.55], [1.73, 3.38, 24.56], [-10.72, 5.64, 24.14], [-1.28, 1.04, 7.27], [-6.16, 3.6, 7.26], [-4.87, 4.65, 8.24], [-1.14, 2.32, 8.02], [-2.38, 2.06, 8.88], [-5.09, 2.6, 8.89], [-1.09, 5.02, 9.6], [-3.47, 4.28, 9.6], [-3.73, 2.33, 10.35], [-2.28, 4.65, 10.39], [-2.43, 5.87, 11.16], [-2.12, 3.43, 11.16], [-4.71, 3.43, 11.77], [-2.75, 1.23, 11.77], [-1.14, 2.33, 12.56], [-4.87, 4.65, 12.56], [-6.04, 4.25, 13.34], [1.48, 5.05, 13.34], [-2.56, 2.72, 13.97], [-4.9, 1.93, 13.97], [-2.28, 4.65, 14.75], [-3.73, 2.33, 14.75], [-3.89, 3.55, 15.54], [-0.67, 5.75, 15.54], [-0.98, 1.1, 16.17], [-6.48, 3.55, 16.17], [-4.87, 4.65, 16.95], [-1.14, 2.33, 16.95], [-2.31, 1.93, 17.74], [-5.15, 2.72, 17.74], [-1.11, 5.05, 18.36], [-3.45, 4.25, 18.36], [-3.73, 2.33, 19.15], [-2.28, 4.65, 19.15], [-2.44, 5.87, 19.93], [-2.12, 3.42, 19.94], [-4.72, 3.43, 20.56], [-2.73, 1.22, 20.61], [-1.14, 2.33, 21.4], [-4.9, 4.65, 21.36], [-6.05, 4.25, 22.16], [1.47, 5.1, 22.26], [-2.6, 2.74, 22.81], [-4.97, 1.97, 22.74], [-2.35, 4.67, 23.54], [-3.82, 2.35, 23.51], [-3.98, 3.6, 24.37], [-0.8, 5.78, 24.31], [-6.95, 4.22, 35.95], [-9.19, 5.61, 35.95], [-8.8, 3.75, 34.12], [-7.35, 6.08, 34.08], [-6.96, 4.22, 32.08], [-9.19, 5.61, 32.08], [-8.8, 3.74, 30.13], [-7.35, 6.07, 30.09], [-6.94, 4.22, 28.12], [-9.22, 5.57, 28.04], [-8.82, 3.68, 26.23], [-7.45, 5.94, 26.08], [1.21, 2.35, 35.95], [-1.03, 3.75, 35.95], [-0.64, 1.89, 34.12], [0.81, 4.22, 34.08], [1.21, 2.36, 32.08], [-1.03, 3.75, 32.08], [-0.63, 1.89, 30.17], [0.82, 4.22, 30.13], [1.19, 2.32, 28.14], [-1.03, 3.77, 28.13], [-0.7, 1.93, 26.25], [0.82, 4.23, 26.28], [-7.74, 7.94, 35.95], [2.66, 4.68, 35.95], [-9.59, 7.48, 34.12], [-11.04, 5.15, 34.08], [-7.74, 7.94, 32.08], [2.66, 4.68, 32.08], [-9.59, 7.46, 30.16], [-11.03, 5.13, 30.09], [-7.77, 7.9, 28.08], [2.66, 4.65, 28.15], [-9.61, 7.41, 26.2], [-11.27, 5.06, 26.05], [-3.27, 5.15, 35.95], [-5.5, 6.54, 35.95], [-5.11, 4.68, 34.12], [-3.66, 7.01, 34.08], [-3.27, 5.15, 32.08], [-5.51, 6.54, 32.08], [-5.11, 4.69, 30.15], [-3.66, 7.02, 30.1], [-3.27, 5.16, 28.15], [-5.52, 6.51, 28.09], [-5.08, 4.65, 26.0], [-6.51, 2.37, 26.21], [-2.48, 1.42, 35.95], [-4.72, 2.82, 35.95], [-1.42, 5.61, 34.12], [-2.88, 3.28, 34.08], [-2.48, 1.43, 32.08], [-4.72, 2.82, 32.08], [-1.43, 5.62, 30.15], [-2.87, 3.3, 30.12], [-2.44, 1.47, 28.14], [-4.69, 2.87, 28.13], [-1.34, 5.72, 26.24], [-2.7, 3.5, 26.09]], "largest_force_eV_per_A": 0.049}, "run_times": ["structure search with the learned potential PET-MAD and D3 (204 atoms): 818 s on 16 vCPUs (AMD EPYC).", "r²SCAN+rVV10 potentials and edges of a bulk crystal in our DFT code (12 atoms): 6 s on 16 vCPUs (AMD EPYC).", "HSE06 band edges of a bulk crystal in our DFT code (12 atoms): 11 s on 16 vCPUs (AMD EPYC).", "r²SCAN+rVV10 relaxation of a slab in our DFT code, 5 runs (60 to 204 atoms): 106 to 1,476 s each on 16 vCPUs (AMD EPYC, Intel Xeon).", "r²SCAN+rVV10 single point of a slab in our DFT code, 2 runs (204 atoms): 434 to 459 s each on 60 vCPUs (Intel Xeon).", "r²SCAN+rVV10 single point of a slab in our DFT code, 3 runs (60 to 144 atoms): 42 to 196 s each on 16 vCPUs (Intel Xeon)."]}